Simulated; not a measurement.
{"series": "Core-level shifts of S in 4H-SiC", "what_changes": "its site, its partner and the charge", "about": "These values are gathered from the members' own records, and the series may have further members that aren't given here. A pair of members is compared in the methods that have both. The methods disagree on it if two put it in opposite orders, each by more than any stated margin, and it's otherwise too close to tell if one is within that margin. Signs are counted likewise. A percentage is null where the mean size is within the margin. Agreement between methods doesn't show that they're right.", "quantities": [{"quantity": "its S 2p shift, against the line of S_C(+2) in the same crystal, in eV", "methods_and_checks": ["Each is a ΔSCF shift in VASP, with a whole core hole, on r²SCAN's structure in a cell of 160 sites, and is positive for a higher binding energy. A small v is a vacancy. This method missed its lab check: r²SCAN's shifts of hosts' atoms were a mean 56% off those measured for the same bonds at surfaces, at interfaces and in films, mostly too large at charged defects and too small at neutral ones, and its shifts of guests were 89% off. That of Si–H in silicon had the wrong sign, and no metal's line was checked. In our tests on a few gas molecules, the frozen core of this PAW file for S made S 2p shifts about 6% larger than all-electron ΔSCF's in PySCF."], "members": [{"member": "As_Si–S_C(+1)", "note": "The S has 3 Si at 2.14 Å and 1 As at 2.67 Å. The site of Si that holds As is of kind 2 of 2, which has 4 C at 1.89 to 1.90 Å in the perfect crystal. The site of C that holds S is of kind 1 of 2, which has 4 Si at 1.88 to 1.90 Å in the perfect crystal.", "r²SCAN": -1.24, "HSE06": -1.26, "PBEsol": -1.15}, {"member": "B_C–S_C(+1)", "note": "The S has 4 Si at 2.17 to 2.20 Å. The site of C that holds B is of kind 2 of 2, which has 4 Si at 1.89 Å in the perfect crystal. The site of C that holds S is of kind 1 of 2, which has 4 Si at 1.88 to 1.90 Å in the perfect crystal.", "r²SCAN": -0.53, "HSE06": -0.53, "PBEsol": -0.51}, {"member": "B_C–S_C(-1)", "note": "The S has 4 Si at 2.14 to 2.46 Å. The site of C that holds S is of kind 1 of 2, which has 4 Si at 1.88 to 1.90 Å in the perfect crystal. The site of C that holds B is of kind 2 of 2, which has 4 Si at 1.89 Å in the perfect crystal.", "r²SCAN": -1.91, "HSE06": -1.94, "PBEsol": -1.83}, {"member": "B_Si–S_C(+1)", "note": "The S has 1 B at 2.07 Å and 3 Si at 2.18 to 2.19 Å. The site of Si that holds B is of kind 1 of 2, which has 4 C at 1.88 to 1.89 Å in the perfect crystal. The site of C that holds S is of kind 1 of 2, which has 4 Si at 1.88 to 1.90 Å in the perfect crystal.", "r²SCAN": -0.76, "HSE06": -0.76, "PBEsol": -0.7}, {"member": "Be_Si–S_C(0)", "note": "The S has 1 Be at 2.12 Å and 3 Si at 2.16 to 2.17 Å. The site of C that holds S is of kind 2 of 2, which has 4 Si at 1.89 Å in the perfect crystal. The site of Si that holds Be is of kind 2 of 2, which has 4 C at 1.89 to 1.90 Å in the perfect crystal.", "r²SCAN": -1.34, "HSE06": -1.34, "PBEsol": -1.26}, {"member": "C_Si–S_C(0)", "note": "The S has 3 Si at 2.13 to 2.14 Å and 1 C at 2.65 Å. The site of C that holds S is of kind 1 of 2, which has 4 Si at 1.88 to 1.90 Å in the perfect crystal. The site of Si that holds C is of kind 1 of 2, which has 4 C at 1.88 to 1.89 Å in the perfect crystal.", "r²SCAN": -1.82, "HSE06": -1.82, "PBEsol": -1.71}, {"member": "Ga_Si–S_C(+1)", "note": "The S has 3 Si at 2.15 to 2.17 Å and 1 Ga at 2.27 Å. The site of Si that holds Ga is of kind 2 of 2, which has 4 C at 1.89 to 1.90 Å in the perfect crystal. The site of C that holds S is of kind 2 of 2, which has 4 Si at 1.89 Å in the perfect crystal.", "r²SCAN": -0.77, "HSE06": -0.77, "PBEsol": -0.72}, {"member": "Mg_Si–S_C(0)", "note": "The S has 3 Si at 2.15 to 2.16 Å and 1 Mg at 2.34 Å. The site of Si that holds Mg is of kind 1 of 2, which has 4 C at 1.88 to 1.89 Å in the perfect crystal. The site of C that holds S is of kind 2 of 2, which has 4 Si at 1.89 Å in the perfect crystal.", "r²SCAN": -1.32, "HSE06": -1.33, "PBEsol": -1.26}, {"member": "N_C–S_C(+1)", "note": "The S has 4 Si at 2.16 to 2.48 Å. The site of C that holds S is of kind 1 of 2, which has 4 Si at 1.88 to 1.90 Å in the perfect crystal. The site of C that holds N is of kind 2 of 2, which has 4 Si at 1.89 Å in the perfect crystal.", "r²SCAN": -1.0, "HSE06": -1.02, "PBEsol": -0.95}, {"member": "O_C–S_C(+2)", "note": "The S has 4 Si at 2.17 to 2.46 Å and 1 O at 2.75 Å. The site of C that holds O is of kind 2 of 2, which has 4 Si at 1.89 Å in the perfect crystal. The site of C that holds S is of kind 2 of 2, which has 4 Si at 1.89 Å in the perfect crystal.", "r²SCAN": -0.53, "HSE06": -0.55, "PBEsol": -0.49}, {"member": "O_C–S_C(0)", "note": "The S has 4 Si at 2.12 to 2.58 Å and 1 O at 2.44 Å. The site of C that holds O is of kind 2 of 2, which has 4 Si at 1.89 Å in the perfect crystal. The site of C that holds S is of kind 1 of 2, which has 4 Si at 1.88 to 1.90 Å in the perfect crystal.", "r²SCAN": -1.63, "HSE06": -1.64, "PBEsol": -1.55}, {"member": "P_Si–S_C(+1)", "note": "The S has 3 Si at 2.14 to 2.15 Å and 1 P at 2.63 Å. The site of Si that holds P is of kind 1 of 2, which has 4 C at 1.88 to 1.89 Å in the perfect crystal. The site of C that holds S is of kind 1 of 2, which has 4 Si at 1.88 to 1.90 Å in the perfect crystal.", "r²SCAN": -1.27, "HSE06": -1.28, "PBEsol": -1.19}, {"member": "S_C(0)", "note": "The S has 4 Si at 2.16 to 2.49 Å. The site of C that holds S is of kind 1 of 2, which has 4 Si at 1.88 to 1.90 Å in the perfect crystal.", "r²SCAN": -1.43, "HSE06": -1.45, "PBEsol": -1.37}, {"member": "S_C–F_i(+1)", "note": "The S has 4 Si at 2.10 to 2.25 Å and 1 F at 2.23 Å. The site of C that holds S is of kind 1 of 2, which has 4 Si at 1.88 to 1.90 Å in the perfect crystal.", "r²SCAN": -0.62, "HSE06": -0.62, "PBEsol": -0.59}, {"member": "S_C–F_i(-1)", "note": "The S has 4 Si at 2.20 to 2.30 Å and 1 F at 2.32 Å. The site of C that holds S is of kind 1 of 2, which has 4 Si at 1.88 to 1.90 Å in the perfect crystal.", "r²SCAN": -1.97, "HSE06": -1.98, "PBEsol": -1.88}, {"member": "S_C–H_i(+1)", "note": "The S has 4 Si at 2.17 to 2.34 Å. The site of C that holds S is of kind 2 of 2, which has 4 Si at 1.89 Å in the perfect crystal.", "r²SCAN": -0.82, "HSE06": -0.83, "PBEsol": -0.78}, {"member": "S_C–N_i(+1)", "note": "The S has 4 Si at 2.17 to 2.44 Å. The site of C that holds S is of kind 2 of 2, which has 4 Si at 1.89 Å in the perfect crystal. The site of C that holds C and N is of kind 2 of 2, which has 4 Si at 1.89 Å in the perfect crystal. The two parts aren't bonded to each other, but lie on opposite sides of one Si.", "r²SCAN": -0.87, "HSE06": -0.89, "PBEsol": -0.82}, {"member": "S_C–N_i(-1)", "note": "The S has 4 Si at 2.08 to 2.28 Å and 1 N at 2.36 Å. The site of C that holds S is of kind 1 of 2, which has 4 Si at 1.88 to 1.90 Å in the perfect crystal. With a lower form at another charge, this charge is never the lowest in HSE06, at any Fermi level in the gap.", "r²SCAN": -2.21, "HSE06": -2.23, "PBEsol": -2.1}, {"member": "S_C–O_i(0)", "note": "The S has 4 Si at 2.07 to 2.27 Å and 1 O at 2.29 Å. The site of C that holds S is of kind 2 of 2, which has 4 Si at 1.89 Å in the perfect crystal.", "r²SCAN": -1.66, "HSE06": -1.67, "PBEsol": -1.57}, {"member": "S_C–S_C(0), its first S", "note": "The S has 4 Si at 2.17 to 2.54 Å. The site of C that holds S is of kind 2 of 2, which has 4 Si at 1.89 Å in the perfect crystal. The site of C that holds S is of kind 1 of 2, which has 4 Si at 1.88 to 1.90 Å in the perfect crystal.", "r²SCAN": -1.52, "HSE06": -1.54, "PBEsol": -1.44}, {"member": "S_C–S_C(0), its second S", "note": "The S has 4 Si at 2.12 to 2.43 Å. The site of C that holds S is of kind 2 of 2, which has 4 Si at 1.89 Å in the perfect crystal. The site of C that holds S is of kind 1 of 2, which has 4 Si at 1.88 to 1.90 Å in the perfect crystal.", "r²SCAN": -1.52, "HSE06": -1.54, "PBEsol": -1.4}, {"member": "S_C–Sc_Si(+1)", "note": "The S has 3 Si at 2.17 Å and 1 Sc at 2.46 Å. The site of C that holds S is of kind 2 of 2, which has 4 Si at 1.89 Å in the perfect crystal. The site of Si that holds Sc is of kind 1 of 2, which has 4 C at 1.88 to 1.89 Å in the perfect crystal.", "r²SCAN": -0.85, "HSE06": -0.83, "PBEsol": -0.8}, {"member": "S_C–Si_C(+2)", "note": "The S has 4 Si at 2.16 to 2.21 Å. The site of C that holds Si is of kind 2 of 2, which has 4 Si at 1.89 Å in the perfect crystal. The site of C that holds S is of kind 2 of 2, which has 4 Si at 1.89 Å in the perfect crystal.", "r²SCAN": -0.09, "HSE06": -0.08, "PBEsol": -0.08}, {"member": "S_C–Si_C(0)", "note": "The S has 4 Si at 2.14 to 2.46 Å. The site of C that holds S is of kind 1 of 2, which has 4 Si at 1.88 to 1.90 Å in the perfect crystal. The site of C that holds Si is of kind 2 of 2, which has 4 Si at 1.89 Å in the perfect crystal.", "r²SCAN": -1.42, "HSE06": -1.43, "PBEsol": -1.36}, {"member": "S_C–Ti_Si(+2)", "note": "The S has 3 Si at 2.19 Å and 1 Ti at 2.46 Å. The site of C that holds S is of kind 2 of 2, which has 4 Si at 1.89 Å in the perfect crystal. The site of Si that holds Ti is of kind 1 of 2, which has 4 C at 1.88 to 1.89 Å in the perfect crystal.", "r²SCAN": -0.47, "HSE06": -0.44, "PBEsol": -0.42}, {"member": "S_C–V_Si(+3)", "note": "The S has 3 Si at 2.20 Å and 1 V at 2.47 Å. The site of C that holds S is of kind 2 of 2, which has 4 Si at 1.89 Å in the perfect crystal. The site of Si that holds V is of kind 1 of 2, which has 4 C at 1.88 to 1.89 Å in the perfect crystal.", "r²SCAN": -0.12, "HSE06": -0.08, "PBEsol": -0.08}, {"member": "S_C–v_C(+2)", "note": "The S has 4 Si at 2.17 to 2.39 Å. The empty site of C is of kind 2 of 2, which has 4 Si at 1.89 Å in the perfect crystal. The site of C that holds S is of kind 1 of 2, which has 4 Si at 1.88 to 1.90 Å in the perfect crystal.", "r²SCAN": -0.4, "HSE06": -0.4, "PBEsol": -0.37}, {"member": "S_C–v_C(0)", "note": "The S has 4 Si at 2.15 to 2.45 Å. The site of C that holds S is of kind 1 of 2, which has 4 Si at 1.88 to 1.90 Å in the perfect crystal.", "r²SCAN": -1.47, "HSE06": -1.48, "PBEsol": -1.41}, {"member": "S_C–v_Si(-2)", "note": "The S has 3 Si at 2.17 to 2.19 Å. The empty site of Si is of kind 1 of 2, which has 4 C at 1.88 to 1.89 Å in the perfect crystal. The site of C that holds S is of kind 1 of 2, which has 4 Si at 1.88 to 1.90 Å in the perfect crystal.", "r²SCAN": -2.56, "HSE06": -2.54, "PBEsol": -2.44}, {"member": "S_Si(+2)", "note": "The S has 4 C at 1.80 Å. The site of Si that holds S is of kind 1 of 2, which has 4 C at 1.88 to 1.89 Å in the perfect crystal.", "r²SCAN": 3.14, "HSE06": 3.29, "PBEsol": 3.0}, {"member": "S_Si(-2)", "note": "The S has 3 C at 1.86 to 2.33 Å. The site of Si that holds S is of kind 1 of 2, which has 4 C at 1.88 to 1.89 Å in the perfect crystal.", "r²SCAN": -3.09, "HSE06": -3.03, "PBEsol": -2.81}, {"member": "S_Si(0)", "note": "The S has 3 C at 1.80 to 1.81 Å. The site of Si that holds S is of kind 1 of 2, which has 4 C at 1.88 to 1.89 Å in the perfect crystal.", "r²SCAN": -0.14, "HSE06": -0.09, "PBEsol": -0.04}], "agreement": {"margin": 0.1, "all methods": {"on_each_member's_sign": {"agree": 29, "disagree": 0, "too_close_to_tell": 3}, "on_each_pair's_order": {"agree": 454, "disagree": 0, "too_close_to_tell": 42}}, "HSE06 against r²SCAN": {"on_each_member's_sign": {"agree": 29, "disagree": 0, "too_close_to_tell": 3}, "on_each_pair's_order": {"agree": 454, "disagree": 0, "too_close_to_tell": 42}, "mean_difference": 0.00344, "mean_absolute_difference_as_percent_of_the_mean_size": 1.6, "mean_absolute_difference_in_changes_between_members_as_percent_of_their_mean_size": 3.0}, "PBEsol against r²SCAN": {"on_each_member's_sign": {"agree": 29, "disagree": 0, "too_close_to_tell": 3}, "on_each_pair's_order": {"agree": 456, "disagree": 0, "too_close_to_tell": 40}, "mean_difference": 0.0666, "mean_absolute_difference_as_percent_of_the_mean_size": 6.0, "mean_absolute_difference_in_changes_between_members_as_percent_of_their_mean_size": 5.4}}}]}